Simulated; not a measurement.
{"formula": "Sc4IrBi2", "space_group": "I4/mcm", "property": "plasma frequency and Fermi velocity", "method": {"name": "r²SCAN", "program": "The DFT code and BoltzTraP2 26.3.1", "known_error": "In our tests on 28 metals, its plasma frequencies missed the measured ones by 13% in the median and were mostly too high, most of all in the magnets Fe and FeSn, at 1.7 and 2.6 times the measured."}, "notes": ["BoltzTraP2 interpolated the bands from 1170 irreducible k-points. The sums over the Fermi surface are at 300 K, without spin–orbit coupling. The plasma frequency is Drude's, unscreened. All electrons are taken to have one mean free path λ, which isn't calculated. Correlations that make electrons heavier are left out.", "These are the figures of the magnetic order that is given, and can change much with that order."], "caution": "The crystal's structure or ground state is in some doubt; see the notes after the results.", "values": {"plasma_frequency_eV": 1.14, "rms_fermi_velocity_1e5_m_per_s": 1.92, "resistivity_times_mean_free_path_1e-16_ohm_m2": 80.0, "lowest_plasma_frequency_eV": 1.09, "highest_plasma_frequency_eV": 1.23, "resistivity_times_mean_free_path_along_best_axis_1e-16_ohm_m2": 63.7, "resistivity_times_mean_free_path_along_worst_axis_1e-16_ohm_m2": 91.8, "spin_polarisation_of_current_percent": -96}, "structure": {"cell": {"a": 11.081, "c": 5.585}, "sites": [["Sc", "16k", 0.0798, 0.1974, 0], ["Ir", "4a", 0, 0, 0.25], ["Bi", "8h", 0.1441, 0.6441, 0]], "relaxed_in": "r²SCAN", "starting_structure": "a guess, made by putting other elements into another crystal's structure, and relaxing or resizing it with learned potentials"}, "ground_state": {"method": "r²SCAN", "program": "dft", "energy_above_hull_meV_per_atom": 0, "magnetic_order": "ferromagnetic", "kind_of_order_is_decided_in_this_method": false}, "notes_on_the_results": {"notes": ["The plasma frequency is 1.09 eV in the ab plane and 1.23 along c, with a root mean square of 1.14.", "The resistivity times λ is 91.8 × 10⁻¹⁶ Ω m² in the ab plane and 63.7 along c, with a harmonic mean of 80.0.", "The mean plasma frequency is 0.16 eV for the majority spin and 1.13 eV for the minority spin, which add in squares. In these sums the two spins have 0.01 and 0.32 states per eV and atom, with root-mean-square velocities of 1.46 and 1.93 × 10⁵ m/s. With one relaxation time, the current's spin polarisation is 96%, in favour of the minority spin.", "The remaining notes are on the crystal's structure and ground state.", "DFT often gives a metal weak moments that the real one lacks, so this one's may not be real.", "Spin–orbit coupling takes the ground state's density of states at the Fermi level from 0.33 to 0.58 per eV per atom. So large a change may come from a sharp peak, and is then unreliable."]}, "run_times": {"this_property": ["r²SCAN single point with band energies, 10 runs (14 atoms, 320 k-points, spin-polarised): from 30 s (bands at 42 k-points) to 92 s (bands at 585 k-points) on 16 vCPUs (AMD EPYC), summing to 11 min.", "BoltzTraP2, band interpolation and Boltzmann transport, 5 runs (14 atoms, 12 bands): from 3 s (42 irreducible k-points) to 12 s (1,170 irreducible k-points) on 4 vCPUs (Intel Xeon), summing to 26 s.", "Together these used 2.9 vCPU-hours."]}}